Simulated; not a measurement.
{"material": "Pmmn CuTe(001) on F-43m CdSe(110)", "family": "metals on semiconductors and insulators", "design": {"substrate": "CdSe F-43m", "film": "CuTe", "fit": 1}, "method": "One abrupt interface between two stoichiometric slabs in vacuum, at 0 K, with the film strained to the substrate. Indices are on the axes of each space group's standard setting. Each crystal was relaxed beforehand in r²SCAN+rVV10 in VASP. The learned potential PET-MAD ranked its faces and endings, and with D3 chose the arrangement, and but for magnetic metals and some other magnets set the film's thinning and inner displacements and each slab's far face, which DFT holds as they are. r²SCAN+rVV10 in our DFT code (PAW, 480 eV, dipole correction) relaxed up to 6 Å on each side of the interface, and the same atoms of each slab alone, for up to three pairs of endings. The values are those of the pair with the highest work of separation less the cost of its two cuts, which is the potential's less what the bare slabs gain in DFT. Band edges are those of the unstrained bulk crystals in HSE06, plus any spin–orbit shift from r²SCAN in VASP, lined up by the atoms' potentials in each slab's middle, and followed to the interface along any field there.", "check_against_measurements": {"summary": "The barriers were compared with published measurements on 249 pairs, whatever face was measured and with a pair's two barriers related by its measured gap, and were 0.45 eV off for electrons and 0.53 for holes (root mean square), with the largest misses on wide gaps. Their differences between two substrates under one metal beat predicting none, though for electrons only narrowly without the gaps of over 5 eV, but those between two metals on one substrate didn't: they were 0.44 eV off against 0.38, though 70% of those measured at 0.2 eV or more had the right sign. The works were compared with those of 62 pairs, mostly from liquid drops on ceramics or glass and then raised by 28% (the median by which the solid metals' calculated surface energies exceed their liquids' measured surface tensions), and were 0.76 J/m² too high on average, most of all on nitrides, SiC and diamond, and their differences were worse than predicting none (1.04 against 0.54 J/m²). The dipole is unchecked. Where two metals' barriers were calculated to differ by 0.65 eV or more, the measured difference was typically a third of that, so a ranking of metals is the calculation's, and may not hold in real contacts. The 25 electron barriers that were calculated at 0.6 eV or less, with 1.5 eV or more for holes, were 0.5 eV too low on average. About a fifth of the library was added after this comparison: most of its magnets, ordered alloys and semimetals, every crystal of over 24 atoms, and those with Pr, Nd or a noble gas. Eleven electron barriers with those metals, seven of them Cr's, were then 0.77 eV off, or 0.43 without Cr on BN, which was 2.2 eV too low. Three more were stopped unfinished.", "properties": {"electron barrier": {"bar": "missed, with an error in a change of substrate of 0.63 eV, against a bar of 0.40 and 1.31 for predicting no change", "least_change_taken_as_resolved": "0.65 eV"}, "hole barrier": {"bar": "missed, with an error in a change of substrate of 0.80 eV, against a bar of 0.40 and 1.71 for predicting no change", "least_change_taken_as_resolved": "0.8 eV"}}, "failed": {"a barrier's change between two metals on one substrate": "an error of 0.44 eV, against a bar of 0.40 and 0.38 for predicting no change", "work of separation": "an error in a change of 1.04 J/m², against a bar of 0.45 and 0.54 for predicting no change"}}, "warnings": ["Nothing tests how far the two crystals would react in time, or whether this interface could be grown. Other faces, endings or oxygen contents can give very different values."], "caution": "Some of these results are doubtful; see the notes after them.", "substrate": {"formula": "CdSe", "space_group": "F-43m", "lattice_lengths_A": [6.111, 6.111, 6.111], "face": "(110)", "cells_in_the_ending": 1, "outer_planes_before_relaxing": "CdSe, CdSe at 2.2 Å", "on_the_relaxed_bare_face": "each element's outermost atom lies at a depth of 0.0 Å for Se and 0.7 Å for Cd", "hse06_gap_eV": 1.39, "r2scan_rvv10_gap_without_spin_orbit_coupling_eV": 1.01, "spin_orbit_coupling_included": true, "bare_ionisation_energy_eV": 6.18, "bare_electron_affinity_eV": 4.79}, "film": {"formula": "CuTe", "space_group": "Pmmn", "lattice_lengths_A": [3.195, 3.984, 7.101], "face": "(001)", "cells_in_the_ending": 1, "outer_planes_before_relaxing": "Te, Cu at 1.7 Å, Cu at 2.2 Å", "on_the_relaxed_bare_face": "each element's outermost atom lies at a depth of 0.0 Å for Te and 1.6 Å for Cu", "note": "The lattice lengths are the unstrained crystal's, and the bare levels the strained film's.", "bare_work_function_eV": 4.77}, "fit": "8 cells of CuTe(001) on 4 of CdSe(110), with [1-20] along [1-10], in 105.6 Å² and 152 atoms; the film is strained by +4.2% and −0.4% in the plane and −2.4% along its normal", "values": {"electron_barrier_eV": 0.23, "hole_barrier_eV": 1.16, "work_of_separation_J_per_m2": 0.21, "shortest_distance_across_A": 3.51, "interface_dipole_eV": -0.25}, "standard_errors": {"electron_barrier_eV": 0.2, "hole_barrier_eV": 0.2, "interface_dipole_eV": 0.2}, "definitions": {"electron_barrier_eV": "The substrate's conduction edge less the Fermi level.", "hole_barrier_eV": "The Fermi level less the substrate's valence edge.", "work_of_separation_J_per_m2": "The energy to part the interface into two relaxed slabs, with the film still strained.", "shortest_distance_across_A": "The shortest distance between an atom of the substrate and one of the film.", "interface_dipole_eV": "How far joining raises the film's levels against the substrate's, from where a common vacuum level puts them.", "standard_errors": "Rough allowances for tied endings, a field in a slab, charge in r²SCAN's bands or a semimetal's gap on the k-mesh. They aren't statistical, and leave out the method's own error."}, "search": ["the learned potential PET-MAD, with D3's dispersion, relaxed 32 placings, and has a work of separation of 0.23 J/m² for this one", "CdSe ends, before relaxing and in one cell of its face, in CdSe, CdSe at 2.2 Å", "CuTe ends, before relaxing and in one cell of its face, in Te, Cu at 1.7 Å, Cu at 2.2 Å"], "other_endings": [], "bonding": "shortest distance across 3.51 Å (Te–Se, the film's atom first); contacts within 1.17 times their covalent radii and 0.7 Å of both atoms' shortest: none", "structure": {"cell_A": [[-8.642, 0.0, 0.0], [-4.321, -12.222, 0.0], [0.0, 0.0, 50.4]], "symbols": "Cd Se Cd Se Cd Se Cd Se Cd Se Cd Se Cd Se Cd Se Cd Se Cd Se Cd Se Cd Se Cd Se Cd Se Cd Se Cd Se Cd Se Cd Se Cd Se Cd Se Cd Se Cd Se Cd Se Cd Se Cd Se Cd Se Cd Se Cd Se Cd Se Cd Se Cd Se Cd Se Cd Se Cd Se Cd Se Cd Se Cd Se Cd Se Cd Se Cd Se Cd Se Cd Se Cd Se Cd Se Te Cu Cu Te Te Cu Cu Te Te Cu Cu Te Te Cu Cu Te Te Cu Cu Te Te Cu Cu Te Te Cu Cu Te Te Cu Cu Te Te Cu Cu Te Te Cu Cu Te Te Cu Cu Te Te Cu Cu Te Te Cu Cu Te Te Cu Cu Te Te Cu Cu Te Te Cu Cu Te", "substrate_atoms": 88, "positions_from_the_learned_potential_A": [[-8.64, -5.63, 8.13], [-6.48, -4.42, 7.4], [-6.48, -3.04, 9.63], [-8.64, -1.51, 9.79], [-8.64, -6.07, 11.95], [-6.48, -4.54, 11.86], [-6.48, -3.06, 14.06], [-8.64, -1.53, 14.06], [-8.64, -6.11, 16.22], [-6.48, -4.58, 16.22], [-6.48, -3.06, 18.38], [-8.64, -1.53, 18.38], [-8.64, -6.11, 20.54], [-6.48, -4.58, 20.54], [-6.48, -3.06, 22.7], [-8.64, -1.53, 22.7], [-8.68, -6.09, 24.82], [-6.52, -4.56, 24.89], [-6.44, -3.07, 27.11], [-8.6, -1.52, 26.97], [-8.5, -5.68, 28.69], [-6.34, -4.42, 29.34], [-4.32, -5.63, 8.13], [-2.15, -4.42, 7.4], [-2.16, -3.04, 9.63], [-4.32, -1.51, 9.79], [-4.32, -6.07, 11.95], [-2.16, -4.54, 11.86], [-2.16, -3.06, 14.06], [-4.32, -1.53, 14.06], [-4.32, -6.11, 16.22], [-2.16, -4.58, 16.22], [-2.16, -3.06, 18.38], [-4.32, -1.53, 18.38], [-4.32, -6.11, 20.54], [-2.16, -4.58, 20.54], [-2.16, -3.06, 22.7], [-4.32, -1.53, 22.7], [-4.36, -6.08, 24.82], [-2.19, -4.56, 24.88], [-2.1, -3.04, 27.08], [-4.3, -1.54, 26.95], [-4.17, -5.66, 28.68], [-2.02, -4.39, 29.32], [-8.64, -11.74, 8.13], [-6.48, -10.53, 7.4], [-6.48, -9.15, 9.63], [-8.64, -7.62, 9.79], [-8.64, -12.18, 11.95], [-6.48, -10.65, 11.86], [-6.48, -9.17, 14.06], [-8.64, -7.64, 14.06], [-4.32, 0.0, 16.22], [-6.48, -10.69, 16.22], [-6.48, -9.17, 18.38], [-8.64, -7.64, 18.38], [-8.64, -12.22, 20.54], [-6.48, -10.69, 20.54], [-6.48, -9.17, 22.7], [-8.64, -7.64, 22.7], [-8.62, -12.19, 24.81], [-6.46, -10.66, 24.88], [-6.56, -9.16, 27.08], [-8.71, -7.62, 26.99], [-8.86, -11.82, 28.65], [-6.69, -10.57, 29.28], [-4.32, -11.74, 8.13], [-10.8, -10.53, 7.4], [-10.8, -9.15, 9.63], [-4.32, -7.62, 9.79], [-4.32, -12.18, 11.95], [-10.8, -10.65, 11.86], [-10.8, -9.17, 14.06], [-4.32, -7.64, 14.06], [0.0, 0.0, 16.22], [-10.8, -10.69, 16.22], [-10.8, -9.17, 18.38], [-4.32, -7.64, 18.38], [-4.32, -12.22, 20.54], [-10.8, -10.69, 20.54], [-10.8, -9.17, 22.7], [-4.32, -7.64, 22.7], [-12.93, -12.19, 24.82], [-10.78, -10.65, 24.89], [-10.89, -9.16, 27.1], [-4.39, -7.62, 26.99], [-4.51, -11.83, 28.72], [-10.99, -10.54, 29.31], [-7.19, -12.21, 43.0], [-4.76, -0.76, 41.37], [-7.73, -10.68, 40.86], [-9.62, -11.45, 39.24], [-2.86, -0.01, 36.23], [-4.73, -0.84, 34.61], [-7.7, -10.66, 34.15], [-9.56, -11.45, 32.53], [-6.65, -1.52, 43.0], [-8.54, -2.28, 41.37], [-11.51, -12.2, 40.86], [-0.44, -0.75, 39.24], [-6.66, -1.52, 36.22], [-8.55, -2.28, 34.61], [-11.48, -12.22, 34.08], [-0.42, -0.73, 32.43], [-1.79, -3.05, 43.0], [-3.68, -3.81, 41.37], [-2.33, -1.51, 40.86], [-4.22, -2.28, 39.24], [-1.81, -3.03, 36.24], [-3.73, -3.72, 34.63], [-2.32, -1.54, 34.05], [-4.23, -2.31, 32.41], [-5.57, -4.58, 43.0], [-7.46, -5.34, 41.37], [-6.11, -3.04, 40.86], [-8.0, -3.81, 39.24], [-5.6, -4.54, 36.24], [-7.49, -5.31, 34.61], [-6.14, -3.04, 34.05], [-8.07, -3.81, 32.48], [-9.35, -6.1, 43.0], [-2.6, -6.87, 41.37], [-9.89, -4.57, 40.86], [-3.14, -5.33, 39.24], [-9.37, -6.08, 36.25], [-2.6, -6.91, 34.65], [-9.94, -4.55, 34.12], [-3.2, -5.36, 32.54], [-4.49, -7.63, 43.0], [-6.38, -8.39, 41.37], [-5.03, -6.09, 40.86], [-6.92, -6.86, 39.24], [-4.5, -7.61, 36.28], [-6.38, -8.36, 34.66], [-5.06, -6.1, 34.16], [-6.94, -6.87, 32.49], [-8.27, -9.16, 43.0], [-10.16, -9.92, 41.37], [-8.81, -7.62, 40.86], [-10.7, -8.39, 39.24], [-8.26, -9.16, 36.27], [-10.15, -9.87, 34.63], [-8.81, -7.62, 34.13], [-10.7, -8.37, 32.49], [-12.06, -10.69, 43.0], [-5.3, -11.45, 41.37], [-3.95, -9.15, 40.86], [-5.84, -9.92, 39.24], [-12.02, -10.71, 36.24], [-5.27, -11.5, 34.63], [-3.93, -9.13, 34.17], [-5.79, -9.89, 32.56]], "relaxed_positions_A": [[-8.64, -5.63, 8.13], [-6.48, -4.42, 7.4], [-6.48, -3.04, 9.63], [-8.64, -1.51, 9.79], [-8.64, -6.07, 11.95], [-6.48, -4.54, 11.86], [-6.48, -3.06, 14.06], [-8.64, -1.53, 14.06], [-8.64, -6.11, 16.22], [-6.48, -4.58, 16.22], [-6.48, -3.06, 18.38], [-8.64, -1.53, 18.38], [-8.64, -6.11, 20.54], [-6.48, -4.58, 20.54], [-6.48, -3.06, 22.7], [-8.64, -1.53, 22.7], [-8.68, -6.09, 24.82], [-6.52, -4.56, 24.87], [-6.45, -3.08, 27.08], [-8.61, -1.53, 26.96], [-8.5, -5.67, 28.68], [-6.34, -4.42, 29.32], [-4.32, -5.63, 8.13], [-2.15, -4.42, 7.4], [-2.16, -3.04, 9.63], [-4.32, -1.51, 9.79], [-4.32, -6.07, 11.95], [-2.16, -4.54, 11.86], [-2.16, -3.06, 14.06], [-4.32, -1.53, 14.06], [-4.32, -6.11, 16.22], [-2.16, -4.58, 16.22], [-2.16, -3.06, 18.38], [-4.32, -1.53, 18.38], [-4.32, -6.11, 20.54], [-2.16, -4.58, 20.54], [-2.16, -3.06, 22.7], [-4.32, -1.53, 22.7], [-4.37, -6.09, 24.82], [-2.2, -4.57, 24.86], [-2.11, -3.05, 27.05], [-4.3, -1.55, 26.93], [-4.16, -5.65, 28.68], [-2.01, -4.38, 29.3], [-8.64, -11.74, 8.13], [-6.48, -10.53, 7.4], [-6.48, -9.15, 9.63], [-8.64, -7.62, 9.79], [-8.64, -12.18, 11.95], [-6.48, -10.65, 11.86], [-6.48, -9.17, 14.06], [-8.64, -7.64, 14.06], [-4.32, 0.0, 16.22], [-6.48, -10.69, 16.22], [-6.48, -9.17, 18.38], [-8.64, -7.64, 18.38], [-8.64, -12.22, 20.54], [-6.48, -10.69, 20.54], [-6.48, -9.17, 22.7], [-8.64, -7.64, 22.7], [-8.62, -12.19, 24.81], [-6.46, -10.66, 24.87], [-6.55, -9.16, 27.07], [-8.7, -7.63, 26.99], [-8.87, -11.84, 28.64], [-6.7, -10.59, 29.25], [-4.32, -11.74, 8.13], [-10.8, -10.53, 7.4], [-10.8, -9.15, 9.63], [-4.32, -7.62, 9.79], [-4.32, -12.18, 11.95], [-10.8, -10.65, 11.86], [-10.8, -9.17, 14.06], [-4.32, -7.64, 14.06], [0.0, 0.0, 16.22], [-10.8, -10.69, 16.22], [-10.8, -9.17, 18.38], [-4.32, -7.64, 18.38], [-4.32, -12.22, 20.54], [-10.8, -10.69, 20.54], [-10.8, -9.17, 22.7], [-4.32, -7.64, 22.7], [-12.93, -12.19, 24.81], [-10.78, -10.66, 24.88], [-10.88, -9.16, 27.09], [-4.38, -7.62, 26.99], [-4.53, -11.84, 28.7], [-11.01, -10.56, 29.29], [-7.2, -12.21, 43.35], [-4.76, -0.75, 41.72], [-7.73, -10.67, 41.21], [-9.62, -11.44, 39.59], [-2.86, -0.01, 36.28], [-4.72, -0.84, 34.64], [-7.69, -10.66, 34.17], [-9.55, -11.43, 32.54], [-6.66, -1.51, 43.35], [-8.55, -2.28, 41.72], [-11.51, -12.2, 41.21], [-0.44, -0.74, 39.59], [-6.65, -1.51, 36.27], [-8.54, -2.28, 34.65], [-11.48, -12.22, 34.11], [-0.42, -0.72, 32.47], [-1.8, -3.04, 43.35], [-3.68, -3.8, 41.72], [-2.33, -1.5, 41.21], [-4.22, -2.27, 39.59], [-1.8, -3.02, 36.29], [-3.73, -3.71, 34.67], [-2.31, -1.54, 34.08], [-4.23, -2.3, 32.45], [-5.58, -4.57, 43.35], [-7.47, -5.33, 41.72], [-6.11, -3.03, 41.21], [-8.0, -3.8, 39.59], [-5.6, -4.55, 36.29], [-7.5, -5.3, 34.66], [-6.14, -3.04, 34.09], [-8.07, -3.81, 32.5], [-9.36, -6.1, 43.35], [-2.6, -6.86, 41.72], [-9.89, -4.56, 41.21], [-3.14, -5.33, 39.59], [-9.37, -6.09, 36.3], [-2.59, -6.9, 34.69], [-9.94, -4.55, 34.15], [-3.2, -5.36, 32.56], [-4.5, -7.62, 43.35], [-6.39, -8.39, 41.72], [-5.03, -6.09, 41.21], [-6.92, -6.86, 39.59], [-4.49, -7.61, 36.33], [-6.37, -8.38, 34.7], [-5.06, -6.1, 34.19], [-6.94, -6.87, 32.52], [-8.28, -9.15, 43.35], [-10.17, -9.92, 41.72], [-8.81, -7.61, 41.21], [-10.7, -8.38, 39.59], [-8.25, -9.15, 36.32], [-10.15, -9.88, 34.69], [-8.8, -7.63, 34.17], [-10.69, -8.39, 32.52], [-12.06, -10.68, 43.35], [-5.31, -11.44, 41.72], [-3.95, -9.14, 41.21], [-5.84, -9.91, 39.59], [-12.02, -10.71, 36.3], [-5.27, -11.48, 34.67], [-3.92, -9.14, 34.2], [-5.78, -9.88, 32.57]], "largest_force_eV_per_A": 0.015}, "notes_on_the_results": {"known_limit": "Against measurements of liquid metals on crystals with a gap, this method's works of separation did worse than predicting no change. They are those of ideal, clean faces, and can be many times the measured ones, above all on diamond, SiC and nitrides. Our DFT code often warns that a k-mesh, which is shifted off Γ, lacks the crystal's symmetry. For 107 bulk crystals with that warning, the HSE06 gaps were within 0.1 eV of VASP's. Its effect on the slabs is untested. ", "warnings": ["The Fermi level has reached r²SCAN's own conduction band, whose carriers hold it back, so the barriers are less sure. The edges are read just behind the relaxed atoms."]}, "run_times": ["structure search with the learned potential PET-MAD and D3 (152 atoms): 165 s on 16 vCPUs (Intel Xeon).", "r²SCAN+rVV10 potentials and edges of a bulk crystal in our DFT code (2 atoms): 6 s on 16 vCPUs (Intel Xeon).", "HSE06 band edges of a bulk crystal in our DFT code (2 atoms): 11 s on 16 vCPUs (Intel Xeon).", "r²SCAN+rVV10 relaxation of a slab in our DFT code, 3 runs (64 to 152 atoms): 123 to 1,040 s each on 16 vCPUs (Intel Xeon).", "r²SCAN+rVV10 single point of a slab in our DFT code (152 atoms): 237 s on 60 vCPUs (AMD EPYC).", "r²SCAN+rVV10 single point of a slab in our DFT code, 2 runs (64 to 88 atoms): 129 to 413 s each on 16 vCPUs (Intel Xeon)."]}